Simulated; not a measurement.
{"formula": "Cu5Sb2", "space_group": "Ibam", "property": "orbital make-up of the electronic states", "method": {"name": "r²SCAN, with Löwdin's projections of the states", "program": "our DFT code", "known_error": "In our tests on 61 crystals, our DFT code and VASP agreed within 0.05 eV on a centre and 1 point on a share nine times in ten, but another choice of orbitals often changes a share by 10 to 60% of itself, and typically moves a centre by 0.1 eV, or by 0.3 for an early metal's d and 0.7 for a metal's p."}, "notes": ["Our DFT code projects the states on free atoms' orbitals, made orthogonal by Löwdin's method, and our own script averages over energy, so counts and shares are approximate.", "A shell's centre is the mean energy of the middle 80% of its filled states, over all its element's atoms, and its marks are the means around their 10% and 90% points. Its count includes its share of the bonds, so a formally empty shell has one too.", "Energies are from the Fermi level, and states are counted down to −12 eV, or −17 for Sb 5s and Sb 5p. A shell may have gaps between its marks, so its centre is a mean and needn't be a level. Weight in a distant band can pull a mark far out, and the centre too.", "Densities of states are of both spins, and are converged to about 5%, except beside narrow peaks and in dips. Those at the Fermi level are averaged over about 0.1 eV, so beside a steep edge they take in its tail.", "The rest of the states lies in shells that aren't named, such as most elements' outer s, or in no orbital, as between the atoms. Most metals' empty p shells aren't projected on, so their neighbours' counts and shares take in part of that weight.", "These states are calculated without spin–orbit coupling, which would split Sb 5p."], "structure": {"cell": {"a": 6.376, "b": 11.618, "c": 5.766}, "sites": [["Cu", "4a", 0, 0, 0.25], ["Cu", "8g", 0, 0.227, 0.25], ["Cu", "8j", 0.2246, 0.3738, 0], ["Sb", "8j", 0.2071, 0.6116, 0]], "relaxed_in": "r²SCAN", "starting_structure": "a guess, made by putting other elements into another crystal's structure, and relaxing or resizing it with learned potentials"}, "values": {"filled_shells": {"Cu 3d": {"electrons_per_atom": 9.8, "centre_eV": -3.49, "lower_mark_eV": -4.8, "upper_mark_eV": -2.4}, "Sb 5s": {"electrons_per_atom": 1.7, "centre_eV": -10.02, "lower_mark_eV": -12.0, "upper_mark_eV": -2.8}, "Sb 5p": {"electrons_per_atom": 3.9, "centre_eV": -4.26, "lower_mark_eV": -7.1, "upper_mark_eV": -0.8}}, "states_at_the_fermi_level_per_eV_per_atom": 0.3, "mean_states_per_eV_per_atom_in_ranges_from_the_fermi_level": {"−1.5 to 0 eV": 0.33, "−0.3 to 0 eV": 0.29, "0 to 0.3 eV": 0.26, "0 to 1.5 eV": 0.26}, "shares_at_the_fermi_level_percent": {"Sb 5p": 47, "Cu 3d": 23, "Sb 5s": 6, "the rest": 24}, "states_at_the_fermi_level_per_eV_per_atom_of_its_element": {"Cu 3d": 0.098, "Sb 5s": 0.065, "Sb 5p": 0.49}}, "ground_state": {"method": "r²SCAN", "program": "our DFT code", "energy_above_hull_meV_per_atom": 94, "magnetic_order": "none"}, "notes_on_the_results": {"notes": ["Within 1.5 eV of the Fermi level the density of states, per eV and atom and averaged over about 0.1 eV, is highest (0.42) at the lower end of that range. Within 1.5 eV of the Fermi level it is lowest (0.21) at +0.65 eV."]}, "run_times": {"this_property": ["Our DFT code, r²SCAN single point with density of states (14 atoms, 7×7×7 k-mesh, 13×13×13 k-mesh for the density of states): 62 s on 16 vCPUs (Intel Xeon)."]}}